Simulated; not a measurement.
{"material": "P2₁/c Ba₂TiO₄(10-1) on Fm-3m KCl(110)", "family": "junctions of semiconductors and insulators", "design": {"substrate": "KCl", "film": "Ba2TiO4", "fit": 1}, "method": "One abrupt interface between two stoichiometric slabs in vacuum, at 0 K, with the film strained to the substrate. Indices are on the axes of each space group's standard setting. Each crystal was relaxed beforehand in r²SCAN+rVV10 in VASP. The learned potential PET-MAD ranked its faces and endings, and with D3 chose the arrangement, and but for magnetic metals and some other magnets set the film's thinning and inner displacements and each slab's far face, which DFT holds as they are. r²SCAN+rVV10 in our DFT code (PAW, 480 eV, dipole correction) relaxed up to 6 Å on each side of the interface, and the same atoms of each slab alone, for up to three pairs of endings. The values are those of the pair with the highest work of separation less the cost of its two cuts, which is the potential's less what the bare slabs gain in DFT. Band edges are those of the unstrained bulk crystals in HSE06, plus any spin–orbit shift from r²SCAN in VASP, lined up by the atoms' potentials in each slab's middle, and followed to the interface along any field there.", "check_against_measurements": {"summary": "The valence offsets were compared with published measurements on 103 pairs, whatever face was measured, and the conduction offsets on 40, many of them derived from measured gaps. They were 0.91 and 0.93 eV off (root mean square). Half of the valence offsets were within 0.38 eV, but 19 missed by over 1 eV, and the worst by 3.9 eV. Sorted afterwards, those with a face that is said to be made neutral by a partly filled plane, or with a warning of a field, did no better than predicting no change, and those with a gap of over 6 eV were about 1.2 eV off. The work and the dipole are unchecked. About a fifth of the library was added after this comparison: most of its magnets, ordered alloys and semimetals, every crystal of over 24 atoms, and those with Pr, Nd or a noble gas.", "properties": {"valence offset": {"bar": "missed, with a mean error in a change of 0.92 eV, against a bar of 0.35 and 1.76 for predicting no change", "least_change_taken_as_resolved": "0.95 eV"}, "conduction offset": {"bar": "missed, with a mean error in a change of 0.70 eV, against a bar of 0.35 and 1.42 for predicting no change", "least_change_taken_as_resolved": "0.95 eV"}}}, "known_limit": "Our DFT code often warns that a k-mesh, which is shifted off Γ, lacks the crystal's symmetry. For 107 bulk crystals with that warning, the HSE06 gaps were within 0.1 eV of VASP's. Its effect on the slabs is untested.", "warnings": ["Only those faces of Ba₂TiO₄ that have small cells were tried, so it may have one of lower energy.", "Nothing tests how far the two crystals would react in time, or whether this interface could be grown. Other faces, endings or oxygen contents can give very different values."], "caution": "Some of these results are doubtful; see the notes after them.", "substrate": {"formula": "KCl", "space_group": "Fm-3m", "lattice_lengths_A": [6.24, 6.24, 6.24], "face": "(110)", "cells_in_the_ending": 1, "outer_planes_before_relaxing": "KCl, KCl at 2.2 Å", "on_the_relaxed_bare_face": "each element's outermost atom lies at a depth of 0.0 Å for Cl and 0.1 Å for K", "hse06_gap_eV": 6.59, "r2scan_rvv10_gap_without_spin_orbit_coupling_eV": 5.81, "spin_orbit_coupling_included": false, "bare_ionisation_energy_eV": 7.15, "bare_electron_affinity_eV": 0.56}, "film": {"formula": "Ba2TiO4", "space_group": "P2_1/c", "lattice_lengths_A": [6.095, 7.654, 11.82], "face": "(10-1)", "cells_in_the_ending": 1, "outer_planes_before_relaxing": "O₂, O₂ at 1.2 Å, Ba₄Ti₂ at 1.5 Å, O₂ at 1.8 Å (the cut goes through a plane of O₄, and leaves it partly filled, with O₂)", "on_the_relaxed_bare_face": "each element's outermost atom lies at a depth of 0.0 Å for O, 0.5 Å for Ba and 1.2 Å for Ti", "note": "The lattice lengths are the unstrained crystal's, and the bare levels the strained film's.", "hse06_gap_eV": 5.76, "r2scan_rvv10_gap_without_spin_orbit_coupling_eV": 4.77, "spin_orbit_coupling_included": true, "bare_ionisation_energy_eV": 6.05, "bare_electron_affinity_eV": 0.29}, "fit": "1 cell of Ba₂TiO₄(10-1) on 3 of KCl(110), with [010] along [1-1-2], in 82.6 Å² and 138 atoms; the film is strained by +3.0% and −0.1% in the plane and −1.0% along its normal", "values": {"valence_offset_eV": 1.06, "conduction_offset_eV": 0.23, "work_of_separation_J_per_m2": 0.65, "shortest_distance_across_A": 2.58, "interface_dipole_eV": -0.04, "alignment": "staggered (type II), with the lower conduction edge in KCl and the higher valence edge in Ba₂TiO₄"}, "standard_errors": {}, "definitions": {"valence_offset_eV": "The film's valence edge less the substrate's.", "conduction_offset_eV": "The film's conduction edge less the substrate's.", "work_of_separation_J_per_m2": "The energy to part the interface into two relaxed slabs, with the film still strained.", "shortest_distance_across_A": "The shortest distance between an atom of the substrate and one of the film.", "interface_dipole_eV": "How far joining raises the film's levels against the substrate's, from where a common vacuum level puts them."}, "search": ["the learned potential PET-MAD, with D3's dispersion, relaxed 32 placings, and has a work of separation of 0.69 J/m² for this one", "KCl ends, before relaxing and in one cell of its face, in KCl, KCl at 2.2 Å", "Ba₂TiO₄ ends, before relaxing and in one cell of its face, in O₂, O₂ at 1.2 Å, Ba₄Ti₂ at 1.5 Å, O₂ at 1.8 Å (the cut goes through a plane of O₄, and leaves it partly filled, with O₂)"], "other_endings": [], "bonding": "shortest distance across 2.58 Å (O–K, the film's atom first); contacts within 1.17 times their covalent radii and 0.7 Å of both atoms' shortest: O–K 6.1 per nm² at 2.58–3.04 Å, Ba–Cl 4.8 per nm² at 3.10–3.19 Å, Ti–K 2.4 per nm² at 3.32–3.56 Å", "structure": {"cell_A": [[4.413, 6.24, 0.0], [-8.825, 6.24, 0.0], [0.0, 0.0, 50.4]], "symbols": "K Cl K Cl K Cl K Cl K Cl K Cl K Cl K Cl K Cl K Cl K Cl K Cl K Cl K Cl K Cl K Cl K Cl K Cl K Cl K Cl K Cl K Cl K Cl K Cl K Cl K Cl K Cl O O O O Ba Ba Ti Ti Ba Ba O O O O O O O O Ba Ba Ti Ti Ba Ba O O O O O O O O Ba Ba Ti Ti Ba Ba O O O O O O O O Ba Ba Ti Ti Ba Ba O O O O O O O O Ba Ba Ti Ti Ba Ba O O O O O O O O Ba Ba Ti Ti Ba Ba O O O O", "substrate_atoms": 54, "positions_from_the_learned_potential_A": [[-4.42, 6.24, 6.76], [-4.4, 9.36, 6.71], [-2.2, 9.36, 8.84], [-2.21, 6.24, 8.84], [-4.41, 6.24, 11.08], [-4.41, 9.36, 11.08], [-2.21, 9.36, 13.28], [-2.21, 6.24, 13.28], [-4.41, 6.24, 15.49], [-4.41, 9.36, 15.49], [-2.21, 9.36, 17.7], [-2.21, 6.24, 17.7], [-4.42, 6.25, 19.84], [-4.45, 9.37, 20.01], [-2.17, 9.33, 22.06], [-2.22, 6.23, 22.0], [-4.19, 5.89, 24.33], [-5.73, 10.15, 25.14], [4.41, 6.24, 6.76], [0.01, 3.12, 6.71], [-6.61, 9.36, 8.84], [-6.62, 6.24, 8.84], [-0.0, 0.0, 11.08], [-0.0, 3.12, 11.08], [2.21, 3.12, 13.28], [-6.62, 6.24, 13.28], [0.0, 0.0, 15.49], [-0.0, 3.12, 15.49], [2.21, 3.12, 17.7], [-6.62, 6.24, 17.7], [-8.82, 6.24, 19.92], [0.03, 3.11, 19.91], [2.1, 3.17, 22.23], [-6.52, 6.23, 22.13], [-8.47, 6.4, 24.42], [-0.34, 3.12, 24.28], [-0.0, 6.24, 6.76], [-4.4, 3.12, 6.71], [-2.2, 3.12, 8.84], [2.2, 6.24, 8.84], [0.0, 6.24, 11.08], [-4.41, 3.12, 11.08], [-2.21, 3.12, 13.28], [2.21, 6.24, 13.28], [-0.0, 6.24, 15.49], [-4.41, 3.12, 15.49], [-2.21, 3.12, 17.7], [2.21, 6.24, 17.7], [0.04, 6.22, 19.89], [-0.04, 9.36, 19.87], [-2.25, 3.06, 21.98], [2.23, 6.24, 22.18], [-0.22, 6.17, 24.29], [0.03, 9.13, 24.14], [0.75, 8.1, 43.69], [0.31, 3.82, 43.58], [-5.91, 8.76, 42.48], [-3.0, 4.8, 43.0], [-4.99, 6.33, 42.29], [-0.77, 6.04, 42.76], [1.75, 3.91, 42.5], [-3.74, 3.21, 42.5], [-1.14, 1.6, 43.23], [-3.68, 10.12, 42.07], [2.78, 5.44, 42.58], [-1.01, 9.86, 41.92], [-2.72, 2.46, 41.15], [0.99, 3.99, 40.85], [-7.1, 6.08, 40.9], [-3.51, 7.85, 40.82], [-1.0, 6.44, 39.95], [-4.73, 10.73, 39.68], [1.86, 6.25, 39.68], [-6.19, 8.61, 39.54], [-2.74, 6.83, 39.52], [-7.97, 5.82, 39.34], [-0.74, 9.49, 39.33], [-1.22, 3.69, 39.31], [-3.68, 5.32, 39.32], [-0.01, 1.12, 38.92], [-6.75, 5.42, 38.04], [-2.7, 7.74, 37.92], [1.29, 8.28, 37.94], [0.92, 4.35, 37.83], [-5.83, 8.7, 36.87], [-2.19, 4.51, 36.64], [-4.6, 6.07, 36.56], [-0.68, 6.53, 36.53], [2.08, 3.99, 36.48], [-3.08, 2.97, 36.37], [0.23, 1.21, 36.32], [-3.3, 9.82, 36.29], [3.25, 5.34, 36.21], [-0.44, 9.48, 35.98], [-2.32, 2.01, 35.03], [1.21, 3.61, 34.92], [-6.74, 5.96, 34.93], [-3.19, 7.55, 34.82], [-0.67, 6.3, 33.85], [-4.37, 10.47, 33.64], [2.18, 5.99, 33.54], [-5.76, 8.36, 33.52], [-2.45, 6.6, 33.47], [-7.61, 5.57, 33.36], [-0.44, 9.28, 33.31], [-0.92, 3.5, 33.28], [-3.34, 5.06, 33.2], [0.31, 0.86, 32.97], [-6.44, 5.2, 32.02], [-2.4, 7.53, 31.9], [1.59, 8.07, 31.92], [1.23, 4.13, 31.81], [-5.46, 8.51, 30.91], [-1.83, 4.21, 30.53], [-4.32, 5.87, 30.57], [-0.45, 6.33, 30.4], [2.4, 3.75, 30.47], [-2.84, 2.73, 30.32], [0.48, 1.04, 30.3], [-2.96, 9.6, 30.33], [3.57, 5.07, 30.07], [-0.19, 9.36, 30.0], [-2.17, 1.66, 29.01], [1.5, 3.42, 28.91], [-6.38, 6.22, 28.96], [-2.73, 7.1, 28.84], [-0.33, 5.93, 27.56], [-3.15, 10.12, 27.72], [2.32, 5.65, 27.69], [-4.83, 8.11, 27.3], [-2.16, 6.14, 27.38], [-7.23, 5.67, 27.45], [-0.66, 9.33, 27.15], [-0.66, 3.11, 27.38], [-2.89, 4.49, 27.22], [0.15, 0.53, 27.22], [-6.03, 5.9, 26.15], [-2.58, 7.21, 26.01]], "relaxed_positions_A": [[-4.42, 6.24, 6.76], [-4.4, 9.36, 6.71], [-2.2, 9.36, 8.84], [-2.21, 6.24, 8.84], [-4.41, 6.24, 11.08], [-4.41, 9.36, 11.08], [-2.21, 9.36, 13.28], [-2.21, 6.24, 13.28], [-4.41, 6.24, 15.49], [-4.41, 9.36, 15.49], [-2.21, 9.36, 17.7], [-2.21, 6.24, 17.7], [-4.42, 6.25, 19.86], [-4.44, 9.37, 20.0], [-2.18, 9.33, 22.12], [-2.21, 6.22, 22.0], [-4.18, 5.89, 24.35], [-5.72, 10.14, 25.13], [4.41, 6.24, 6.76], [0.01, 3.12, 6.71], [-6.61, 9.36, 8.84], [-6.62, 6.24, 8.84], [0.0, 0.0, 11.08], [0.0, 3.12, 11.08], [2.21, 3.12, 13.28], [-6.62, 6.24, 13.28], [0.0, 0.0, 15.49], [0.0, 3.12, 15.49], [2.21, 3.12, 17.7], [-6.62, 6.24, 17.7], [-8.82, 6.23, 19.95], [0.02, 3.11, 19.9], [2.1, 3.17, 22.25], [-6.51, 6.23, 22.12], [-8.44, 6.4, 24.43], [-0.34, 3.11, 24.29], [-0.0, 6.24, 6.76], [-4.4, 3.12, 6.71], [-2.2, 3.12, 8.84], [2.2, 6.24, 8.84], [0.0, 6.24, 11.08], [-4.41, 3.12, 11.08], [-2.21, 3.12, 13.28], [2.21, 6.24, 13.28], [0.0, 6.24, 15.49], [-4.41, 3.12, 15.49], [-2.21, 3.12, 17.7], [2.21, 6.24, 17.7], [0.04, 6.23, 19.91], [-0.05, 9.36, 19.86], [-2.25, 3.06, 21.98], [2.22, 6.23, 22.18], [-0.25, 6.16, 24.35], [0.06, 9.12, 24.16], [0.75, 8.11, 43.66], [0.32, 3.82, 43.55], [-5.9, 8.76, 42.45], [-2.99, 4.8, 42.97], [-4.99, 6.33, 42.26], [-0.77, 6.05, 42.73], [1.76, 3.92, 42.47], [-3.74, 3.21, 42.47], [-1.13, 1.61, 43.2], [-3.67, 10.12, 42.04], [2.78, 5.44, 42.55], [-1.0, 9.86, 41.89], [-2.72, 2.46, 41.11], [0.99, 3.99, 40.82], [-7.09, 6.08, 40.87], [-3.51, 7.85, 40.79], [-1.0, 6.44, 39.92], [-4.73, 10.74, 39.65], [1.86, 6.25, 39.64], [-6.19, 8.61, 39.51], [-2.74, 6.84, 39.49], [-7.96, 5.82, 39.31], [-0.74, 9.5, 39.29], [-1.21, 3.69, 39.28], [-3.68, 5.33, 39.29], [-0.01, 1.13, 38.89], [-6.75, 5.42, 38.01], [-2.7, 7.75, 37.89], [1.29, 8.29, 37.91], [0.92, 4.35, 37.8], [-5.83, 8.71, 36.84], [-2.19, 4.51, 36.61], [-4.6, 6.07, 36.53], [-0.67, 6.53, 36.5], [2.09, 4.0, 36.45], [-3.08, 2.97, 36.34], [0.23, 1.21, 36.29], [-3.29, 9.82, 36.26], [3.25, 5.34, 36.18], [-0.44, 9.49, 35.95], [-2.32, 2.02, 34.99], [1.21, 3.61, 34.89], [-6.74, 5.96, 34.89], [-3.19, 7.55, 34.79], [-0.67, 6.31, 33.82], [-4.37, 10.48, 33.61], [2.19, 5.99, 33.51], [-5.76, 8.36, 33.49], [-2.44, 6.6, 33.44], [-7.61, 5.58, 33.33], [-0.44, 9.28, 33.28], [-0.92, 3.5, 33.24], [-3.34, 5.07, 33.17], [0.31, 0.87, 32.93], [-6.44, 5.21, 31.99], [-2.4, 7.53, 31.87], [1.59, 8.07, 31.89], [1.23, 4.13, 31.78], [-5.47, 8.5, 30.88], [-1.83, 4.2, 30.51], [-4.31, 5.88, 30.55], [-0.46, 6.34, 30.38], [2.4, 3.74, 30.44], [-2.84, 2.73, 30.29], [0.49, 1.03, 30.28], [-2.97, 9.62, 30.32], [3.56, 5.07, 30.06], [-0.2, 9.37, 30.0], [-2.17, 1.66, 28.98], [1.52, 3.41, 28.87], [-6.38, 6.2, 28.94], [-2.72, 7.13, 28.83], [-0.33, 5.96, 27.53], [-3.18, 10.12, 27.7], [2.33, 5.66, 27.67], [-4.86, 8.11, 27.32], [-2.16, 6.16, 27.36], [-7.23, 5.66, 27.43], [-0.68, 9.33, 27.16], [-0.65, 3.13, 27.38], [-2.91, 4.52, 27.23], [0.15, 0.54, 27.21], [-6.03, 5.88, 26.14], [-2.58, 7.23, 26.0]], "largest_force_eV_per_A": 0.028}, "notes_on_the_results": {"warnings": ["Ba₂TiO₄'s bare levels, and so the dipole, are those of its partly filled plane, and may be far from a real surface's. So may the line-up, where the crystals hardly bond.", "The joined cell has rearranged, moving an atom of Cl in KCl by 1.7 Å, and another search could end elsewhere.", "The crystals have begun to react or mix, and the values include that. These atoms have lost at least half of their shortest bonds to their own crystal, and are bonded to the other: 1 Cl of KCl (from K to Ba).", "Alone, the slab of Ba₂TiO₄ has rearranged, moving an atom of Ba by 1.4 Å. Its bare levels are that slab's, and the work is measured against it."]}, "run_times": ["structure search with the learned potential PET-MAD and D3 (138 atoms): 353 s on 16 vCPUs (AMD EPYC).", "r²SCAN+rVV10 potentials and edges of a bulk crystal in our DFT code, 2 runs (2 to 28 atoms): 8 to 15 s each on 16 vCPUs (AMD EPYC).", "HSE06 band edges of a bulk crystal in our DFT code (2 atoms): 7 s on 16 vCPUs (AMD EPYC).", "HSE06 band edges of a bulk crystal in our DFT code (28 atoms): 9 s on 60 vCPUs (AMD EPYC).", "r²SCAN+rVV10 relaxation of a slab in our DFT code, 3 runs (54 to 138 atoms): 22 to 188 s each on 16 vCPUs (AMD EPYC).", "r²SCAN+rVV10 single point of a slab in our DFT code, 3 runs (54 to 138 atoms): 36 to 148 s each on 16 vCPUs (AMD EPYC, Intel Xeon)."]}